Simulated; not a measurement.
{"property": "binding of a point defect to a dislocation", "host": "Ta", "host_structure": "bcc", "dislocation": "1/2⟨111⟩ screw dislocation", "burgers_vector": "1/2⟨111⟩, 2.84 Å long", "line": "⟨111⟩", "defect": "V in place of Ta", "series": ["Substitutes for Ta, and its vacancy, at the 1/2⟨111⟩ screw dislocation in Ta, by defect", "V in place of Ta at the dislocations of Ta, by dislocation", "Substitutional V at the 1/2⟨111⟩ screw dislocation in bcc elements, by host"], "definition": "The defect's energy in the perfect crystal less that at its best place found at the core, each over the same cell without it, so that a positive value means attraction. The defect is defined by the atoms added and removed, and may take any shape.", "cell": "A periodic cell of 405 atoms, 8.5 Å long along the line, has two straight dislocations of opposite sign. Each lies 20 Å from the nearest other, and the cell was strained to cancel its mean normal stresses across the line, which leaves shear stresses of up to 0.2 GPa. One dislocation takes the defect.", "method": "Plane-wave PAW DFT in our DFT code, at 0 K, with no vibrations or spin–orbit coupling. Every run has a cutoff of 330 eV (the middle of its fade, and below the program's default for many elements), with our DFT code's larger frozen core for Ta, and Gaussian smearing of 0.25 eV. PBEsol relaxed the structures, at its own lattice. The values in r²SCAN and RPBE are single points on those, scaled to each one's own volume. Each supercell's energy follows our DFT code's search for lower electronic states, magnetic ones included. The reference is a perfect supercell of 216 atoms with the same length along the line. Forces are under 0.02 eV/Å, with the atoms over 11 Å across the line from the defect held, on a 1×1×2 k-mesh that is shifted by a quarter step. Half-shifted meshes of 2×2×7 and 3×3×7 in the two cells, run from the same moments with no new search, change PBEsol's binding by -0.01 eV, which is added to each method's value. They also decide between places within 0.08 eV.", "search": "At the core the learned potential PET-OMat made 29 relaxations, from unlike sites and from random leaps. DFT relaxed 4 structures: the lowest of those and some sites picked for their strain or bonding. The perfect crystal was searched likewise, with 1 in DFT.", "known_errors": "This kind of calculation narrowly missed its check against measurements. r²SCAN gave 9 of 13 bindings within a factor of 1.5 (median error 18%), while H in Al, N in Fe, O in Ta and Ag in Al were 36 to 70% too weak. Differences between like cases had 13 of 16 signs right, but a median error of 53%, where 50% was allowed. That covers only the hosts Al, Fe, Ni, Cu, Ag, Ta and W. In a test with embedded-atom potentials, this cell bound a vacancy 1% more strongly in W and 7% more strongly in Fe than a cell over twice as wide. In 5 DFT repeats, a line at least half as long again changed the binding by 0.015 eV (3%) on average. In 11 random cases, a search twice as wide and from another seed changed none by over 0.03 eV (3%). On nine bindings in Al, Cu, Mo and W, eight of them in smaller cells, r²SCAN in VASP differed by 0.012 eV (2%) on average, and by at most 0.035 eV (9%). On 27 in Al, Nb and Ta it differed by 0.029 eV (4%) on average, and most for Fe, whose moments differed too: by 0.12 eV (14%) in Ta, and by 0.23 eV in Nb, where our DFT code found no binding. In 58 tests of r²SCAN, PBEsol and RPBE on small cells, these settings gave forces within 0.5% of those at 600 eV with the default cores.", "binding_energy_eV": {"PBEsol": 0.08, "r²SCAN": 0.06, "RPBE": 0.08}, "agreement": "All find attraction. They span 0.02 eV, or 27% of their mean size.", "by_place": {"about": "PBEsol's binding at each unlike place that it relaxed, on the relaxations' mesh, plus the finer meshes' change of the best place's binding. So the other rows can be 0.1 eV off.", "columns": ["x from the core's middle (Å)", "y", "the clean site's volume (% over the crystal's)", "nearest atoms", "binding (eV)"], "rows": [[2.6, 1.5, 0.6, "12 Ta at 2.69–3.29 Å", 0.08], [-1.6, -5.6, -0.3, "13 Ta at 2.70–3.34 Å", 0.04], [-0.2, 1.4, 2.5, "12 Ta at 2.71–3.33 Å", 0.02], [-9.6, -10.2, 0.1, "14 Ta at 2.78–3.29 Å", 0.0, "between the dislocations"]]}, "structures_in_PBEsol": {"about": "Of the main states. Atoms are given in Å from the guest, with z along the line, and at the core y normal to {110}. The crystal's nearest neighbours are 2.84 Å apart. A Löwdin charge depends on its basis, and suits only a comparison of the two places.", "clean_core": {"atoms_unlike_the_crystal's_by_common_neighbour_analysis_in_2.84_ang_of_line": {"other": 3}}, "at_the_core": {"ang_from_the_core's_middle": 2.9, "clean_site's_Voronoi_volume_percent_over_the_crystal's": 0.6, "nearest_atoms": "12 Ta at 2.69–3.29 Å", "ang_off_its_site": 0.03, "host_atoms_that_moved_over_0.3_bonds": 0, "Lowdin_charge_e": 0.36, "moment_added_to_the_cell_muB": 0.0, "atoms": ["V 0.00 0.00 0.00", "Ta 2.56 -0.06 0.82", "Ta 1.25 2.24 -0.84", "Ta -2.69 -0.03 -0.48", "Ta -1.38 -2.33 0.45", "Ta -0.04 -0.03 2.79", "Ta -0.04 -0.02 -2.80", "Ta -1.40 2.25 1.24", "Ta 1.25 -2.35 -1.26", "Ta 1.25 -2.36 1.57", "Ta -1.41 2.27 -1.59", "Ta 1.27 2.28 2.00", "Ta 2.61 -0.05 -2.01", "Ta -2.78 -0.04 2.37", "Ta -1.43 -2.40 -2.39"]}, "in_the_perfect_crystal": {"nearest_atoms": "14 Ta at 2.79–3.28 Å", "ang_off_its_site": 0.0, "host_atoms_that_moved_over_0.3_bonds": 0, "Lowdin_charge_e": 0.37, "moment_added_to_the_cell_muB": 0.0, "atoms": ["V 0.00 0.00 0.00", "Ta -1.31 -2.28 0.93", "Ta 1.31 2.28 -0.93", "Ta -1.31 2.28 0.93", "Ta 1.32 -2.28 -0.93", "Ta -2.63 0.00 -0.93", "Ta 2.63 0.00 0.93", "Ta 0.00 0.00 -2.80", "Ta 0.00 0.00 2.80", "Ta -1.34 -2.31 -1.89", "Ta 1.34 2.31 1.89", "Ta 1.34 -2.31 1.90", "Ta -1.34 2.32 -1.90", "Ta -2.67 0.00 1.90", "Ta 2.67 0.00 -1.90"]}}, "run_times": ["PBEsol relaxation of the host alone in the dipole's cell, with a search for lower electronic states, in our DFT code (405 atoms): 93 s on one H100.", "a search of a defect's sites and shapes, with the learned potential PET-OMat, 2 runs (216 to 405 atoms): 46 to 70 s each on 16 vCPUs (AMD EPYC, Intel Xeon).", "PBEsol relaxation of the defect in the dipole's cell, with a search for lower electronic states, in our DFT code, 4 runs (405 atoms): 93 to 95 s each on one H100.", "PBEsol single point of the host alone in the dipole's cell, on a finer mesh, in our DFT code (405 atoms): 29 s on one H200.", "PBEsol single point of the defect in the dipole's cell, on a finer mesh, in our DFT code, 3 runs (405 atoms): 29 to 30 s each on one H100.", "r²SCAN single point of the defect in the dipole's cell, with a search for lower electronic states, in our DFT code (405 atoms): 144 s on one H100.", "r²SCAN single point of the host alone in the dipole's cell, with a search for lower electronic states, in our DFT code (405 atoms): 117 s on one H200.", "RPBE single point of the defect in the dipole's cell, with a search for lower electronic states, in our DFT code (405 atoms): 81 s on one H100.", "RPBE single point of the host alone in the dipole's cell, with a search for lower electronic states, in our DFT code (405 atoms): 63 s on one H200.", "PBEsol relaxation of the host alone in the perfect supercell, with a search for lower electronic states, in our DFT code (216 atoms): 680 s on 16 vCPUs (AMD EPYC).", "PBEsol relaxation of the defect in the perfect supercell, with a search for lower electronic states, in our DFT code (216 atoms): 31 s on one H100.", "PBEsol single point of the host alone in the perfect supercell, on a finer mesh, in our DFT code (216 atoms): 20 s on one H200.", "PBEsol single point of the defect in the perfect supercell, on a finer mesh, in our DFT code (216 atoms): 19 s on one H100.", "r²SCAN single point of the defect in the perfect supercell, with a search for lower electronic states, in our DFT code (216 atoms): 44 s on one H100.", "r²SCAN single point of the host alone in the perfect supercell, with a search for lower electronic states, in our DFT code (216 atoms): 1,587 s on 16 vCPUs (AMD EPYC).", "RPBE single point of the defect in the perfect supercell, with a search for lower electronic states, in our DFT code (216 atoms): 30 s on one H100.", "RPBE single point of the host alone in the perfect supercell, with a search for lower electronic states, in our DFT code (216 atoms): 688 s on 16 vCPUs (AMD EPYC)."]}